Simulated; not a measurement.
{"material": "amorphous Si₇₀Mg₂₅Y₅ oxide", "family": "silicate, aluminate and oxynitride glasses", "design": {"Al": 0, "Mg": 25, "Sr": 0, "La": 0, "Y": 5, "Sc": 0, "Ta": 0, "Ti": 0, "nitrogen": 0}, "nominal_atomic_percent": {"Si": 25.69, "Mg": 9.17, "Y": 1.83, "O": 63.3}, "method": "One small cell of this glass, which a learned potential quenched from the melt. r²SCAN in the DFT code relaxed the atoms without spin, in a cell whose volume the potential had set, and HSE06 was run on the result. A gap lies between a cell's highest filled and lowest empty levels at Γ, so tail and defect states count. The formation energy is from the elements' crystals and O₂ and N₂ molecules, with no correction. The quench is many orders of magnitude faster than any real melt's, and the glass has no hydrogen or pores, so a deposited film may be denser or lighter. This composition may crystallise or unmix when it is really melted.", "check_against_measurements": "None of these values has been checked against measurements.", "atoms_in_the_cell": {"Mg": 7, "O": 50, "Si": 20, "Y": 2}, "shows_crystalline_order": false, "formation_energy_ev_per_atom": -2.984, "r2scan_gap_ev": 4.306, "hse06_gap_ev": 5.409, "relaxation": {"converged": true, "steps": 12, "energy_change_ev": -0.112, "largest_force_left_ev_per_angstrom": 0.059}, "structure_from_the_learned_potential": {"cubic_cell_side_angstrom": 10.347, "positions_angstrom": {"Mg": [[5.88, 7.817, 3.128], [3.112, 4.551, 9.397], [2.453, 7.158, 3.658], [5.776, 5.823, 0.083], [1.861, 2.985, 2.253], [0.705, 5.608, 2.364], [4.932, 5.611, 5.052]], "O": [[4.019, 2.513, 8.276], [2.56, 4.799, 2.658], [3.13, 8.993, 3.529], [0.584, 6.497, 4.084], [2.943, 0.224, 9.161], [5.356, 0.601, 9.604], [1.103, 9.178, 10.176], [0.802, 10.279, 7.614], [2.405, 1.309, 2.884], [0.59, 1.403, 9.75], [5.433, 7.622, 9.418], [7.618, 3.589, 1.916], [9.213, 5.65, 1.422], [0.772, 7.071, 6.632], [0.776, 9.647, 2.57], [7.867, 6.767, 9.76], [0.134, 4.637, 5.942], [4.344, 6.547, 3.108], [4.506, 4.495, 6.523], [9.881, 0.477, 5.314], [7.613, 0.82, 6.53], [1.913, 3.515, 0.309], [9.357, 8.212, 1.2], [9.515, 3.455, 0.042], [8.683, 6.52, 5.604], [7.832, 0.866, 3.805], [4.619, 0.25, 7.023], [9.123, 2.801, 7.273], [0.884, 3.751, 8.375], [1.518, 7.298, 1.585], [6.055, 7.375, 5.131], [7.782, 1.5, 9.138], [7.469, 9.341, 9.519], [3.2, 6.831, 5.546], [3.005, 8.425, 7.464], [6.906, 6.995, 1.716], [2.582, 6.151, 8.353], [10.343, 3.687, 2.502], [6.534, 3.037, 7.425], [6.202, 4.483, 4.084], [7.066, 0.519, 1.268], [5.14, 4.583, 9.104], [5.718, 9.738, 3.376], [5.72, 2.079, 2.876], [5.156, 4.38, 1.704], [8.079, 8.982, 5.182], [7.247, 7.783, 7.413], [3.751, 6.029, 0.529], [1.169, 2.228, 6.303], [1.998, 10.317, 5.165]], "Si": [[8.331, 6.972, 0.996], [7.516, 7.621, 5.835], [8.311, 0.22, 5.191], [2.38, 6.99, 6.969], [2.076, 10.226, 3.443], [9.113, 3.975, 1.525], [3.907, 5.415, 2.031], [10.281, 6.198, 5.522], [0.625, 3.028, 9.821], [5.102, 3.711, 7.746], [1.32, 0.117, 9.144], [6.527, 0.66, 2.82], [0.591, 8.593, 1.338], [0.222, 3.392, 6.927], [0.882, 0.648, 6.142], [6.915, 0.437, 10.013], [6.957, 7.927, 8.976], [4.272, 0.907, 8.429], [7.755, 2.033, 7.601], [6.207, 3.625, 2.774]], "Y": [[4.136, 9.118, 5.589], [3.25, 7.859, 9.643]]}}, "structure_relaxed_by_dft": {"cubic_cell_side_angstrom": 10.347, "positions_angstrom": {"Mg": [[5.906, 7.782, 3.092], [3.167, 4.518, 9.483], [2.484, 7.17, 3.742], [5.798, 5.791, 0.122], [1.819, 2.967, 2.284], [0.719, 5.617, 2.395], [4.943, 5.601, 5.092]], "O": [[3.94, 2.572, 8.298], [2.544, 4.78, 2.693], [3.204, 9.007, 3.61], [0.589, 6.554, 4.104], [2.963, 0.269, 9.264], [5.417, 0.762, 9.609], [1.113, 9.198, 10.209], [0.845, 10.292, 7.66], [2.42, 1.312, 2.952], [0.582, 1.415, 9.783], [5.413, 7.591, 9.443], [7.613, 3.706, 1.956], [9.279, 5.677, 1.364], [0.756, 7.02, 6.692], [0.838, 9.615, 2.611], [7.895, 6.808, 9.721], [0.178, 4.631, 5.866], [4.338, 6.518, 3.146], [4.428, 4.576, 6.595], [9.871, 0.396, 5.373], [7.483, 0.831, 6.336], [1.845, 3.544, 0.299], [9.359, 8.227, 1.231], [9.461, 3.43, 0.063], [8.678, 6.515, 5.637], [7.972, 0.817, 3.668], [4.574, 0.256, 7.116], [9.025, 2.82, 7.021], [0.738, 3.726, 8.34], [1.548, 7.309, 1.553], [6.044, 7.363, 5.113], [7.867, 1.455, 8.922], [7.407, 9.352, 9.518], [3.179, 6.868, 5.639], [2.929, 8.397, 7.598], [6.927, 6.901, 1.679], [2.564, 6.107, 8.436], [10.338, 3.727, 2.522], [6.428, 2.985, 7.355], [6.155, 4.426, 4.15], [7.303, 0.743, 1.118], [5.188, 4.564, 9.134], [5.905, 9.679, 2.976], [5.823, 2.036, 2.859], [5.128, 4.332, 1.752], [8.041, 8.951, 5.116], [7.16, 7.816, 7.392], [3.76, 5.986, 0.578], [1.145, 2.212, 6.286], [1.992, 10.276, 5.219]], "Si": [[8.355, 6.972, 0.957], [7.494, 7.614, 5.823], [8.309, 0.188, 5.102], [2.349, 6.958, 7.06], [2.126, 10.219, 3.493], [9.113, 4.005, 1.537], [3.905, 5.375, 2.085], [10.281, 6.208, 5.535], [0.566, 3.041, 9.804], [5.063, 3.739, 7.753], [1.345, 0.144, 9.191], [6.689, 0.669, 2.646], [0.596, 8.602, 1.369], [0.169, 3.38, 6.855], [0.873, 0.625, 6.178], [6.99, 0.52, 9.909], [6.921, 7.931, 8.972], [4.252, 0.98, 8.496], [7.688, 2.023, 7.415], [6.211, 3.613, 2.82]], "Y": [[4.071, 9.077, 5.766], [3.215, 7.798, 9.745]]}}, "run_times": ["a learned potential's quench at 7 K/ps in LAMMPS, 4 melts to a run, 4 runs (398 to 401 atoms): 2,750 to 4,533 s each on 4 vCPUs (AMD EPYC, Intel Xeon).", "a learned potential's quench of 6 small cells in LAMMPS (79 atoms): 291 s on 4 vCPUs (AMD EPYC).", "r²SCAN relaxation, 6 runs (79 atoms): 37 to 169 s each on 16 vCPUs (Intel Xeon).", "r²SCAN single point, 6 runs (79 atoms): 7 to 14 s each on 16 vCPUs (AMD EPYC, Intel Xeon).", "HSE06 single point, 6 runs (79 atoms): 14 to 46 s each on 16 vCPUs (AMD EPYC, Intel Xeon)."]}